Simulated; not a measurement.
{"reaction": "Rh(hfac)(CO) + Si2H6 → Rh(SiH3)2(hfac)(CO)", "what": "Oxidative addition in the gas: the metal inserts into the Si–SiH3 bond of Si2H6.", "abbreviations": {"hfac": "hexafluoroacetylacetonate, C5HO2F6"}, "about": "One reaction of two uncharged molecules in the gas. The first is a precursor for atomic layer or chemical vapour deposition, a fragment of one or the product of its earlier exchanges, and the other a co-reactant, etchant, by-product or radical that it may meet. Such reactions run where doses overlap, and are only analogues of those on a surface. The reaction was listed by rule, so the same pair may react faster in another way, and its molecules may never have been made. Each is taken as a monomer, though some, such as BH3 and many of Al's, dimerise. Formulas show which atoms are joined, and no multiple bonds.", "method": {"program": "PySCF 2.15.1, in Gaussian basis sets with density fitting. Elements beyond Kr have scalar-relativistic core potentials, and lighter ones no relativity.", "search": "The learned potential OrbMol-v2 searched each molecule's shapes, conformers and spins. It sought the path from random guesses with the bonds half made, and by drawing the free molecules together, and followed each saddle down on both sides. Isomers of one complex are taken to interconvert freely.", "structures": "The lowest few forms of each molecule and the lowest path's saddles were relaxed in ωB97X-D3(BJ), in def2-TZVP with def2-SVP on C and H. So were that path's intermediates, and the reactants' complex and the deepest one where the potential binds them by over 34 kJ/mol, in one whole spin. That functional also gave the harmonic vibrations (by finite differences), the dipoles, the Mayer bond orders and the Hirshfeld charges, whose free atoms are spherical, spin-restricted Hartree–Fock ones.", "energies": "Single points on those structures in def2-TZVPD, with no counterpoise correction. ωB97M-V is the main method, and each molecule has the spin that is lowest in it. Open shells are unrestricted, and so is a singlet saddle, pair's complex or molecule with a partly filled d shell, where ωB97X-D3(BJ) finds that lower. Those states were tested for stability only in that functional, from which the others start. The d⁰ molecules of Cr, Ru and Os were tested too, unless a doubt says otherwise, but are taken as open shells only where all four functionals prefer that by 8 kJ/mol or more, since exact exchange favours it. Other singlet molecules are restricted and untested. r²SCAN has no exact exchange, and usually puts barriers too low. Spin–orbit coupling is left out, but for the levels of free O, OH and halogen atoms, which are from separate first-order PBE0 runs in our DFT code.", "thermal_terms": "Ideal gases at 1 bar, of rigid rotors with unscaled harmonic vibrations, each in one conformer. The entropy of modes under about 100 cm⁻¹ is damped by Grimme's formula. All the methods share these terms."}, "known_errors": ["Against measurements on small molecules, ωB97M-V missed three of our five marks. Its reaction enthalpies are off by 7 kJ/mol on average (8%) in 27 cases with no transition metal, which passed, and by 20 (24%) in 14 with one, which missed. Its 16 rates of abstraction are off threefold on average, which passed. Its 12 other rates are off twentyfold, and their changes between like cases by 106%, which missed. The worst are its only two of transition metals: Ti(NMe2)4 with NH3 is ten million times too slow, for no known reason, and Fe(CO)4 with H2, which changes spin, 20,000 times too fast. Its 20 activation energies are off by 7 kJ/mol (42%), which missed. In that order CCSD(T), which lacks that Ti case, is off by 6%, 16%, elevenfold, eightfold and 21%. Four more cases have no calculated rate. Nearly all the rates are of silanes and germanes, and none is of Mo, W, Ru, Rh or Ir, nor of an exchange between centres, a silylation, an addition to an oxo or a transfer of O.", "In 47 random cases with a rate, most of them small, a separate search from other random starts gave one over ten times higher in 1 (2%), by 300,000 times, and over ten times lower in 2.", "DFT refines only the potential's lowest saddle for a stage, unless that fails. "], "molecules": {"Rh(hfac)(CO)": {"spin": "singlet", "other_spins_over_it_kJ_mol": {"triplet": {"ωB97M-V": 22.5, "PW6B95-D3(BJ)": 30.1, "PBE0-D3(BJ)": 24.9, "r²SCAN-D4": 31.2}}, "charges_e": ["Rh +0.31"], "dipole_D": 1.5, "symmetry_number": 1}, "Si2H6": {"spin": "singlet", "reacting_bonds": ["Si–Si 2.33 Å, order 0.95"], "charges_e": ["Si +0.20"], "dipole_D": 0.0, "symmetry_number": 6}, "Rh(SiH3)2(hfac)(CO)": {"spin": "singlet", "reacting_bonds": ["Rh–Si 2.31 Å, order 0.91", "Rh–Si 2.31 Å, order 0.92"], "charges_e": ["Rh +0.26"], "dipole_D": 0.89, "symmetry_number": 1}}, "the_parted_bond_in_the_product": "Si–Si 2.82 Å, order 0.20", "reaction_enthalpy_at_298_K_kJ_mol": {"ωB97M-V": -202.3, "PW6B95-D3(BJ)": -199.3, "PBE0-D3(BJ)": -208.2, "r²SCAN-D4": -228.7, "range": "29.4 kJ/mol, 14% of their mean size", "signs": "agree"}, "of_which_zero_point_kJ_mol": 8.5, "reaction_entropy_at_298_K_J_mol_K": -172.0, "ωB97M-V_reaction_free_energy_at_1_bar_kJ_mol": {"100 °C": -137.4, "200 °C": -119.3, "300 °C": -101.3, "400 °C": -83.4}, "paths": [{"whole_spin": "singlet", "tries": 264, "path": "None was found, which doesn't show that the reaction is slow."}], "notes_on_the_results": {"doubts": ["In the product the parted bond is only 0.49 Å longer than it was, so some of it remains, as a bridge or as in a σ complex."]}, "run_times": ["search over shapes, conformers and spins, with the learned potential OrbMol-v2, 2 runs (8 to 17 atoms): 16 to 93 s each on 4 vCPUs (Intel Xeon).", "ωB97X-D3(BJ) relaxations and vibrations, and single points in four functionals, in PySCF (17 atoms): 8,843 s on 16 vCPUs (AMD EPYC).", "ωB97X-D3(BJ) relaxations and vibrations, and single points in four functionals, in PySCF (8 atoms): 60 s on 4 vCPUs (AMD EPYC).", "search over shapes, conformers and spins, with the learned potential OrbMol-v2 (25 atoms): 92 s on 16 vCPUs (AMD EPYC).", "ωB97X-D3(BJ) relaxations and vibrations, and single points in four functionals, in PySCF (25 atoms): 6,201 s on 32 vCPUs (Intel Xeon).", "search for a reaction's path, with the learned potential OrbMol-v2, 2 runs (25 atoms): 1,238 to 1,914 s each on 16 vCPUs (AMD EPYC)."]}